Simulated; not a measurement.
{"reaction": "HF + SiCl(OSiH3)3 → HCl + SiF(OSiH3)3", "site": "SiCl(OSiH3)3 stands for a chloride. The surface is silica.", "what": "Exchange. It breaks H–F and Si–Cl, and makes H–Cl and Si–F.", "about": "In area-selective deposition, unwanted growth often starts at a few sites or flaws of the surface that should stay bare. This is one first reaction at such a site, of a precursor, a fragment of one, an inhibitor, a co-reactant or a by-product. The second reactant is a small molecule that stands for one site of a surface, and its other groups only cap the bonds that would go on into the solid. It's free in the gas, so it lacks the solid's stiffness, crowding and neighbouring sites, and a cap that bends round and binds can set a value or a trend. Each molecule is taken as a monomer, though some dimerise, as many of Al's do. The entropies and rates are those of two free molecules, so they don't give a chance of sticking to a surface. The reaction was listed by rule, so the same pair may react faster in another way, and its molecules may never have been made. A complex may be held by a cap, and needn't be the lowest. Formulas show which atoms were joined at the start, and no multiple bonds.", "method": {"program": "PySCF 2.15.1, in Gaussian basis sets with density fitting. Elements beyond Kr have scalar-relativistic core potentials, and lighter ones no relativity.", "search": "The learned potential OrbMol-v2 searched each molecule's shapes, conformers and spins. It sought the path from random guesses with the bonds half made, and by drawing the free molecules together, and followed each saddle down on both sides. Isomers of one complex are taken to interconvert freely.", "structures": "The lowest few forms of each molecule and the lowest path's saddles were relaxed in ωB97X-D3(BJ), in def2-TZVP with def2-SVP on C and H. So were that path's intermediates, and the reactants' complex and the deepest one where the potential binds them by over 34 kJ/mol, in one whole spin. That functional also gave the harmonic vibrations (by finite differences), the dipoles, the Mayer bond orders and the Hirshfeld charges, whose free atoms are spherical, spin-restricted Hartree–Fock ones.", "energies": "Single points on those structures in def2-TZVPD, with no counterpoise correction. ωB97M-V is the main method, and each molecule has the spin that is lowest in it. Open shells are unrestricted, and so is a singlet saddle, pair's complex or molecule with a partly filled d shell, where ωB97X-D3(BJ) finds that lower. Those states were tested for stability only in that functional, from which the others start. The d⁰ molecules of Cr, Ru and Os were tested too, unless a doubt says otherwise, but are taken as open shells only where all four functionals prefer that by 8 kJ/mol or more, since exact exchange favours it. Other singlet molecules are restricted and untested. r²SCAN has no exact exchange, and usually puts barriers too low. Spin–orbit coupling is left out, but for the levels of free O, OH and halogen atoms, which are from separate first-order PBE0 runs in our DFT code.", "CCSD(T)": "On restricted Hartree–Fock orbitals with a frozen core, in def2-TZVPP, plus MP2's change on going to def2-QZVPP. It isn't extrapolated to a complete basis. Transition metals' outer s and p shells, and the d shells of Ga to Br and In to I, are correlated in these valence bases with no counterpoise correction, which overbinds their saddles and complexes (by up to 26 kJ/mol, or 39%, in a few tests in MP2).", "thermal_terms": "Ideal gases at 1 bar, of rigid rotors with unscaled harmonic vibrations, each in one conformer. The entropy of modes under about 100 cm⁻¹ is damped by Grimme's formula. All the methods share these terms.", "rates": "Transition-state theory from the free reactants over each saddle, with Eckart's tunnelling. That is in series with their meeting, as hard spheres 5 Å across, and with the products' parting, by detailed balance with such a meeting (or for a single product, with its falling apart at kT/h). They're forward rates, in the limit of high pressure, with any complex in a steady state. An error of 10 kJ/mol changes one eightfold at 300 °C. The shared entropies' error can be tenfold too, and isn't in the spread."}, "known_errors": ["Against measurements on small molecules, ωB97M-V missed three of our five marks. Its reaction enthalpies are off by 7 kJ/mol on average (8%) in 27 cases with no transition metal, which passed, and by 20 (24%) in 14 with one, which missed. Its 16 rates of abstraction are off threefold on average, which passed. Its 12 other rates are off twentyfold, and their changes between like cases by 106%, which missed. The worst are its only two of transition metals: Ti(NMe2)4 with NH3 is ten million times too slow, for no known reason, and Fe(CO)4 with H2, which changes spin, 20,000 times too fast. Its 20 activation energies are off by 7 kJ/mol (42%), which missed. In that order CCSD(T), which lacks that Ti case, is off by 6%, 16%, elevenfold, eightfold and 21%. Four more cases have no calculated rate. Nearly all the rates are of silanes and germanes, and none is of Mo, W, Ru, Rh or Ir, nor of an exchange between centres, a silylation, an addition to an oxo or a transfer of O.", "In 47 random cases with a rate, most of them small, a separate search from other random starts gave one over ten times higher in 1 (2%), by 300,000 times, and over ten times lower in 2.", "DFT refines only the potential's lowest saddle for a stage, unless that fails. ", "No site's model was checked against a measurement on a surface. So a small difference between two sites may be chance."], "molecules": {"HF": {"spin": "singlet", "reacting_bonds": ["H–F 0.93 Å, order 0.97"], "dipole_D": 1.9, "symmetry_number": 1}, "SiCl(OSiH3)3": {"spin": "singlet", "reacting_bonds": ["Si–Cl 2.06 Å, order 1.12"], "charges_e": ["Si +0.57"], "dipole_D": 0.12, "symmetry_number": 3}, "HCl": {"spin": "singlet", "reacting_bonds": ["H–Cl 1.28 Å, order 0.99"], "dipole_D": 1.26, "symmetry_number": 1}, "SiF(OSiH3)3": {"spin": "singlet", "reacting_bonds": ["Si–F 1.58 Å, order 1.22"], "charges_e": ["Si +0.63"], "dipole_D": 2.32, "symmetry_number": 3}}, "reaction_enthalpy_at_298_K_kJ_mol": {"ωB97M-V": -52.6, "PW6B95-D3(BJ)": -53.3, "PBE0-D3(BJ)": -46.4, "r²SCAN-D4": -54.3, "CCSD(T)": -54.6, "range": "8.2 kJ/mol, 16% of their mean size", "signs": "agree"}, "of_which_zero_point_kJ_mol": -2.4, "reaction_entropy_at_298_K_J_mol_K": -7.0, "ωB97M-V_reaction_free_energy_at_1_bar_kJ_mol": {"100 °C": -50.4, "200 °C": -50.3, "300 °C": -50.2, "400 °C": -50.2}, "paths": [{"whole_spin": "singlet", "tries": 224, "path": "The lowest found. A lower one may exist.", "stages": [{"saddle_between": "the reactants' complex and the products' complex, by descents on the potential, whose saddle is like this one", "imaginary_mode_cm-1": "260i", "enthalpy_over_the_free_reactants_at_298_K_kJ_mol": {"ωB97M-V": 103.2, "PW6B95-D3(BJ)": 102.5, "PBE0-D3(BJ)": 104.0, "r²SCAN-D4": 94.7, "CCSD(T)": 117.5, "range": "22.8 kJ/mol, 22% of their mean size", "signs": "agree"}, "of_which_zero_point_kJ_mol": 5.7, "entropy_at_298_K_J_mol_K": -166.8, "parting": ["H–F 1.03 Å, order 0.66", "Si–Cl 2.44 Å, order 0.62"], "forming": ["H–Cl 1.71 Å, order 0.31", "Si–F 1.94 Å, order 0.55"], "charge_on_the_first_reactants_atoms_e": 0.1, "structure_Å": "F 0.00 0.00 0.00; H -0.11 -0.89 0.50; Si -0.21 -2.71 -2.71; H -1.48 -2.80 -1.94; H 0.64 -3.89 -2.44; H -0.51 -2.62 -4.15; O 0.59 -1.32 -2.31; Si 1.44 -0.70 -1.10; Cl 0.71 -2.40 0.50; O 1.74 0.86 -1.39; Si 3.17 1.64 -1.69; H 4.03 1.63 -0.49; H 3.89 1.00 -2.82; H 2.83 3.04 -2.05; O 2.94 -1.27 -0.91; Si 3.79 -2.61 -0.44; H 5.14 -2.47 -1.03; H 3.88 -2.67 1.03; H 3.14 -3.84 -0.97"}]}], "rates": {"°C": [100, 200, 300, 400], "log10_rate_constant_cm3_per_molecule_and_s": {"ωB97M-V": [-29.4, -26.1, -23.9, -22.3], "PW6B95-D3(BJ)": [-29.3, -26.0, -23.8, -22.2], "PBE0-D3(BJ)": [-29.5, -26.2, -23.9, -22.3], "r²SCAN-D4": [-28.2, -25.1, -23.1, -21.6], "CCSD(T)": [-31.4, -27.7, -25.2, -23.4], "range": [3.2, 2.6, 2.1, 1.8]}, "ωB97M-V_log10_chance_per_collision": [-20.1, -16.9, -14.7, -13.1], "ωB97M-V_limited_at_300_°C_by": "a saddle", "ωB97M-V_tunnelling_factor_at_the_highest_saddle": [1.0, 1.0, 1.0, 1.0]}, "run_times": ["search over shapes, conformers and spins, with the learned potential OrbMol-v2, 4 runs (2 to 17 atoms): 10 to 50 s each on 4 vCPUs (AMD EPYC, Intel Xeon).", "ωB97X-D3(BJ) relaxations and vibrations, and single points in four functionals, in PySCF, 2 runs (2 atoms): 8 to 10 s each on 4 vCPUs (AMD EPYC).", "ωB97X-D3(BJ) relaxations and vibrations, and single points in four functionals, in PySCF, 2 runs (17 atoms): 846 to 857 s each on 16 vCPUs (AMD EPYC).", "search for a reaction's path, with the learned potential OrbMol-v2, 2 runs (19 atoms): 390 to 635 s each on 16 vCPUs (AMD EPYC, Intel Xeon).", "ωB97X-D3(BJ) saddle search and vibrations, and single points in four functionals, in PySCF (19 atoms): 1,374 s on 16 vCPUs (AMD EPYC).", "CCSD(T) in a triple-zeta basis, and MP2 in that and a quadruple-zeta one, in PySCF, 3 runs (17 to 19 atoms): 2,468 to 5,418 s each on 32 vCPUs (AMD EPYC).", "CCSD(T) in a triple-zeta basis, and MP2 in that and a quadruple-zeta one, in PySCF, 2 runs (2 atoms): 4 s each on 4 vCPUs (AMD EPYC)."]}